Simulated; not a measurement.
{"series": "Wet etching by H₃O⁺ (hydrolysis), with 3 further water molecules: Si–NH₂, with NH₂ or NHSiH₃ on the centre", "what_changes": "the number of NHSiH₃ groups on the centre", "about": "These values are gathered from the members' own records, and the series may have further members that aren't given here. A pair of members is compared in the methods that have both. The methods disagree on it if two put it in opposite orders, each by more than any stated margin, and it's otherwise too close to tell if one is within that margin. Signs are counted likewise. A percentage is null where the mean size is within the margin. Agreement between methods doesn't show that they're right.", "quantities": [{"quantity": "the free-energy barrier at 25 °C, in kJ/mol, as the largest rise from the separate reactants, their complex or an intermediate", "methods_and_checks": ["Each cluster is a free molecule, whose name gives the bond that breaks after a dash, or as atoms 1 and 2 of its SMILES, and one step's rate isn't a film's etch rate. The functionals' values are def2-TZVPD single points by PySCF 2.15.1, in SMD water unless another continuum is named, on B3LYP-D4's structures, which a learned potential proposed, and with B3LYP-D4's vibrations. Any CCSD(T) is Psi4 1.11's DLPNO, with MP2's correction to the basis limit and ωB97M-V's solvation. The separate reactants are the cluster alone, and the etchant with its waters, each at 1 mol/L but for water, which is pure. Every method's barrier is along the path whose top is the lowest found by ωB97M-V, though it may start from a minimum beside that path, and every method's highest free energy is on that same path, which needn't be the lowest by the other methods. These calculations missed their check against measurements. ωB97M-V's barriers are 13 kJ/mol (17%) off on average for molecules in water, and order 49 of 53 clearly different pairs rightly, but its differences are about as far off as the measured ones are large. Against films' etch rates it's 27 kJ/mol (30%) off for Si, Ge and their compounds, and 44 (54%) too low for metals' oxides. It orders only 24 of 35 clear pairs of films rightly, and wrongly makes nitride faster than silica in dilute HF, and Ge slower than Si in H₂O₂.", "Water's own path also runs in such a bath, so a barrier above water's doesn't mean that this etchant slows the step."], "members": [{"member": "Si(NH₂)₃–NH₂", "note": "Associative.", "ωB97M-V": 38.9, "PBE0-D3(BJ)": 39.9, "r²SCAN-D4": 41.2, "LC-ωPBE-D3(BJ)": 44.8, "CCSD(T)": 43.3, "ωB97M-V in C-PCM": 35.1}, {"member": "Si(NHSiH₃)(NH₂)₂–NH₂", "note": "Associative.", "ωB97M-V": 26.1, "PBE0-D3(BJ)": 27.1, "r²SCAN-D4": 28.9, "LC-ωPBE-D3(BJ)": 29.7, "ωB97M-V in C-PCM": 28.5}, {"member": "Si(NHSiH₃)₂(NH₂)–NH₂", "note": "Associative. Its record lists a doubt.", "ωB97M-V": 21.2, "PBE0-D3(BJ)": 30.2, "r²SCAN-D4": 25.4, "LC-ωPBE-D3(BJ)": 25.3, "CCSD(T)": 23.6, "ωB97M-V in C-PCM": 21.1}, {"member": "Si(NHSiH₃)₃–NH₂", "note": "Associative.", "ωB97M-V": 30.7, "PBE0-D3(BJ)": 37.4, "r²SCAN-D4": 31.2, "LC-ωPBE-D3(BJ)": 32.9, "CCSD(T)": 39.4, "ωB97M-V in C-PCM": 39.2}], "agreement": {"margin": 4.0, "all methods": {"on_each_member's_sign": {"agree": 4, "disagree": 0}, "on_each_pair's_order": {"agree": 3, "disagree": 1, "too_close_to_tell": 2}}, "PBE0-D3(BJ) against ωB97M-V": {"on_each_member's_sign": {"agree": 4, "disagree": 0}, "on_each_pair's_order": {"agree": 4, "disagree": 0, "too_close_to_tell": 2}, "mean_difference": 4.42, "mean_absolute_difference_as_percent_of_the_mean_size": 15.1, "mean_absolute_difference_in_changes_between_members_as_percent_of_their_mean_size": 51.5}, "r²SCAN-D4 against ωB97M-V": {"on_each_member's_sign": {"agree": 4, "disagree": 0}, "on_each_pair's_order": {"agree": 4, "disagree": 0, "too_close_to_tell": 2}, "mean_difference": 2.45, "mean_absolute_difference_as_percent_of_the_mean_size": 8.4, "mean_absolute_difference_in_changes_between_members_as_percent_of_their_mean_size": 20.1}, "LC-ωPBE-D3(BJ) against ωB97M-V": {"on_each_member's_sign": {"agree": 4, "disagree": 0}, "on_each_pair's_order": {"agree": 5, "disagree": 0, "too_close_to_tell": 1}, "mean_difference": 3.95, "mean_absolute_difference_as_percent_of_the_mean_size": 13.5, "mean_absolute_difference_in_changes_between_members_as_percent_of_their_mean_size": 20.1}, "ωB97M-V in C-PCM against ωB97M-V": {"on_each_member's_sign": {"agree": 4, "disagree": 0}, "on_each_pair's_order": {"agree": 5, "disagree": 1}, "mean_difference": 1.75, "mean_absolute_difference_as_percent_of_the_mean_size": 12.7, "mean_absolute_difference_in_changes_between_members_as_percent_of_their_mean_size": 68.3}, "CCSD(T) against ωB97M-V": {"on_each_member's_sign": {"agree": 3, "disagree": 0}, "on_each_pair's_order": {"agree": 2, "disagree": 0, "too_close_to_tell": 1}, "mean_difference": 5.17, "mean_absolute_difference_as_percent_of_the_mean_size": 17.1, "mean_absolute_difference_in_changes_between_members_as_percent_of_their_mean_size": 35.6}}}, {"quantity": "the path's highest free energy above the separate reactants at 25 °C, in kJ/mol", "methods_and_checks": ["Each cluster is a free molecule, whose name gives the bond that breaks after a dash, or as atoms 1 and 2 of its SMILES, and one step's rate isn't a film's etch rate. The functionals' values are def2-TZVPD single points by PySCF 2.15.1, in SMD water unless another continuum is named, on B3LYP-D4's structures, which a learned potential proposed, and with B3LYP-D4's vibrations. Any CCSD(T) is Psi4 1.11's DLPNO, with MP2's correction to the basis limit and ωB97M-V's solvation. The separate reactants are the cluster alone, and the etchant with its waters, each at 1 mol/L but for water, which is pure. Every method's barrier is along the path whose top is the lowest found by ωB97M-V, though it may start from a minimum beside that path, and every method's highest free energy is on that same path, which needn't be the lowest by the other methods. These calculations missed their check against measurements. ωB97M-V's barriers are 13 kJ/mol (17%) off on average for molecules in water, and order 49 of 53 clearly different pairs rightly, but its differences are about as far off as the measured ones are large. Against films' etch rates it's 27 kJ/mol (30%) off for Si, Ge and their compounds, and 44 (54%) too low for metals' oxides. It orders only 24 of 35 clear pairs of films rightly, and wrongly makes nitride faster than silica in dilute HF, and Ge slower than Si in H₂O₂.", "Water's own path also runs in such a bath, so a barrier above water's doesn't mean that this etchant slows the step."], "members": [{"member": "Si(NH₂)₃–NH₂", "ωB97M-V": -3.5, "PBE0-D3(BJ)": -6.1, "r²SCAN-D4": -6.4, "LC-ωPBE-D3(BJ)": -3.6, "CCSD(T)": 1.3, "ωB97M-V in C-PCM": -5.2}, {"member": "Si(NHSiH₃)(NH₂)₂–NH₂", "ωB97M-V": 3.4, "PBE0-D3(BJ)": -7.6, "r²SCAN-D4": -8.2, "LC-ωPBE-D3(BJ)": -2.7, "ωB97M-V in C-PCM": 2.8}, {"member": "Si(NHSiH₃)₂(NH₂)–NH₂", "ωB97M-V": 5.1, "PBE0-D3(BJ)": 6.4, "r²SCAN-D4": 6.8, "LC-ωPBE-D3(BJ)": 5.2, "CCSD(T)": 9.0, "ωB97M-V in C-PCM": 1.2}, {"member": "Si(NHSiH₃)₃–NH₂", "ωB97M-V": 16.7, "PBE0-D3(BJ)": 19.0, "r²SCAN-D4": 17.2, "LC-ωPBE-D3(BJ)": 17.5, "CCSD(T)": 23.3, "ωB97M-V in C-PCM": 16.6}], "agreement": {"margin": 4.0, "all methods": {"on_each_member's_sign": {"agree": 1, "disagree": 0, "too_close_to_tell": 3}, "on_each_pair's_order": {"agree": 4, "disagree": 0, "too_close_to_tell": 2}}, "PBE0-D3(BJ) against ωB97M-V": {"on_each_member's_sign": {"agree": 2, "disagree": 0, "too_close_to_tell": 2}, "on_each_pair's_order": {"agree": 4, "disagree": 0, "too_close_to_tell": 2}, "mean_difference": -2.5, "mean_absolute_difference_as_percent_of_the_mean_size": 59.9, "mean_absolute_difference_in_changes_between_members_as_percent_of_their_mean_size": 70.3}, "r²SCAN-D4 against ωB97M-V": {"on_each_member's_sign": {"agree": 2, "disagree": 0, "too_close_to_tell": 2}, "on_each_pair's_order": {"agree": 4, "disagree": 0, "too_close_to_tell": 2}, "mean_difference": -3.08, "mean_absolute_difference_as_percent_of_the_mean_size": 58.2, "mean_absolute_difference_in_changes_between_members_as_percent_of_their_mean_size": 69.5}, "LC-ωPBE-D3(BJ) against ωB97M-V": {"on_each_member's_sign": {"agree": 2, "disagree": 0, "too_close_to_tell": 2}, "on_each_pair's_order": {"agree": 4, "disagree": 0, "too_close_to_tell": 2}, "mean_difference": -1.32, "mean_absolute_difference_as_percent_of_the_mean_size": 24.7, "mean_absolute_difference_in_changes_between_members_as_percent_of_their_mean_size": 33.5}, "ωB97M-V in C-PCM against ωB97M-V": {"on_each_member's_sign": {"agree": 1, "disagree": 0, "too_close_to_tell": 3}, "on_each_pair's_order": {"agree": 5, "disagree": 0, "too_close_to_tell": 1}, "mean_difference": -1.57, "mean_absolute_difference_as_percent_of_the_mean_size": 22.0, "mean_absolute_difference_in_changes_between_members_as_percent_of_their_mean_size": 20.1}, "CCSD(T) against ωB97M-V": {"on_each_member's_sign": {"agree": 2, "disagree": 0, "too_close_to_tell": 1}, "on_each_pair's_order": {"agree": 3, "disagree": 0}, "mean_difference": 5.1, "mean_absolute_difference_as_percent_of_the_mean_size": 60.5, "mean_absolute_difference_in_changes_between_members_as_percent_of_their_mean_size": 13.4}}}]}